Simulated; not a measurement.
{"formula": "VHTe2", "space_group": "R3m", "property": "band gap", "method": {"name": "HSE06, without phonons or spin–orbit coupling, but for the values that name the coupling", "program": "dft", "known_error": "In our tests on 150 semiconductors to which it gave 1 to 4 eV, HSE06 missed the measured gap by 0.3 eV on average, and was up to about 1 eV too narrow in ionic ones."}, "notes": ["HSE06's band edges were sought on its k-mesh, at points where the ground state's bands lie at or near their edges, and where its own levels pointed to a narrower gap. So a place that symmetry doesn't fix is usually taken from those bands, and is only rough.", "The change that spin–orbit coupling makes to the gap is from HSE06 made self-consistent with it.", "In our tests on 16 gaps under 4 eV, HSE06 with the coupling was 0.2 eV narrower than measured on average, and it can be 1 eV narrower in an ionic crystal.", "Coordinates of k are in the reciprocal axes of the conventional cell."], "values": {"band_gap_eV": 1.26, "gap_type": "indirect", "valence_top_at": "near k = (0.03, 0.03, 1.5)", "conduction_bottom_at": "near k = (0.2, 0.2, 0)", "least_direct_gap_eV": 1.74, "least_direct_gap_at": "near k = (0.2, 0.18, 0)", "band_gap_with_spin_orbit_eV": 1.21, "least_direct_gap_with_spin_orbit_eV": 1.58}, "structure": {"cell": {"a": 3.447, "c": 21.906}, "sites": [["V", "3a", 0, 0, 0], ["H", "3a", 0, 0, 0.3331], ["Te", "3a", 0, 0, 0.5821], ["Te", "3a", 0, 0, 0.751]], "relaxed_in": "r²SCAN+rVV10", "starting_structure": "a guess, made by putting other elements into a known structure and scaling its cell"}, "ground_state": {"method": "r²SCAN+rVV10", "program": "dft", "energy_above_hull_meV_per_atom": 105, "band_gap_eV": 0.87, "band_gap_with_spin_orbit_eV": 0.84, "magnetic_order": "none"}, "run_times": {"this_property": ["HSE06 single point with band energies, 2 runs (4 atoms): 6 s (50 k-points, bands at 3 k-points) and 22 s (256 k-points, bands at 4 k-points) on 16 vCPUs (Intel Xeon).", "HSE06+SOC single point with band energies (4 atoms, 50 k-points, bands at 3 k-points): 80 s on 16 vCPUs (Intel Xeon).", "Together these used 29 vCPU-minutes."]}}